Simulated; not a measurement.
{"series": "The 180° wall on (10-10), the zigzag inversion boundary IDB*, in AlN with about 12% of its Al replaced, in arrangement 2", "what_changes": "the guests", "about": "These values are gathered from the members' own records, and the series may have further members that aren't given here. A pair of members is compared in the methods that have both. The methods disagree on it if two put it in opposite orders, each by more than any stated margin, and it's otherwise too close to tell if one is within that margin. Signs are counted likewise. A percentage is null where the mean size is within the margin. Agreement between methods doesn't show that they're right.", "quantities": [{"quantity": "the wall's energy, in mJ/m²", "methods_and_checks": ["Plane-wave PAW DFT at 0 K in the DFT code. The structures are r²SCAN+rVV10's, and the other methods are single points on those, scaled to their own lattices. No directly measured wall energy was found to check these against."], "members": [{"member": "B", "r²SCAN+rVV10": 232.0, "r²SCAN": 219.0, "PBEsol": 226.0, "LDA": 240.0, "HSE06": 220.0}, {"member": "Sc", "r²SCAN+rVV10": 202.0, "r²SCAN": 192.0, "PBEsol": 196.0, "LDA": 206.0, "HSE06": 192.0}], "agreement": {"margin": 10.0, "all methods": {"on_each_member's_sign": {"agree": 2, "disagree": 0}, "on_each_pair's_order": {"agree": 1, "disagree": 0}}, "r²SCAN against r²SCAN+rVV10": {"on_each_member's_sign": {"agree": 2, "disagree": 0}, "on_each_pair's_order": {"agree": 1, "disagree": 0}, "mean_difference": -11.5, "mean_absolute_difference_as_percent_of_the_mean_size": 5.3, "mean_absolute_difference_in_changes_between_members_as_percent_of_their_mean_size": 10.0}, "PBEsol against r²SCAN+rVV10": {"on_each_member's_sign": {"agree": 2, "disagree": 0}, "on_each_pair's_order": {"agree": 1, "disagree": 0}, "mean_difference": -6.0, "mean_absolute_difference_as_percent_of_the_mean_size": 2.8, "mean_absolute_difference_in_changes_between_members_as_percent_of_their_mean_size": 0.0}, "LDA against r²SCAN+rVV10": {"on_each_member's_sign": {"agree": 2, "disagree": 0}, "on_each_pair's_order": {"agree": 1, "disagree": 0}, "mean_difference": 6.0, "mean_absolute_difference_as_percent_of_the_mean_size": 2.8, "mean_absolute_difference_in_changes_between_members_as_percent_of_their_mean_size": 13.3}, "HSE06 against r²SCAN+rVV10": {"on_each_member's_sign": {"agree": 2, "disagree": 0}, "on_each_pair's_order": {"agree": 1, "disagree": 0}, "mean_difference": -11.0, "mean_absolute_difference_as_percent_of_the_mean_size": 5.1, "mean_absolute_difference_in_changes_between_members_as_percent_of_their_mean_size": 6.7}}}, {"quantity": "the mean barrier to one step of the wall, in mJ/m²", "methods_and_checks": ["Plane-wave PAW DFT at 0 K in the DFT code. The structures are r²SCAN+rVV10's, and the other methods are single points on those, scaled to their own lattices. These barriers are for a periodic cell, and none has been checked against a measurement. In AlN eight defects' effects on one changed by 100% of their mean size, on average, in a cell of twice the area. The wall was held flat, so that all the rows of atoms in one plane reverse together. A wall that moves row by row meets lower barriers."], "members": [{"member": "B", "note": "Band 1 may rise 0.40 eV (16% of its height) higher between two of its images.", "r²SCAN+rVV10": 432.0, "r²SCAN": 427.0, "PBEsol": 410.0, "LDA": 435.0, "HSE06": 431.0}, {"member": "Sc", "r²SCAN+rVV10": 446.0, "r²SCAN": 445.0, "PBEsol": 406.0, "LDA": 428.0, "HSE06": 440.0}], "agreement": {"margin": 10.0, "all methods": {"on_each_member's_sign": {"agree": 2, "disagree": 0}, "on_each_pair's_order": {"agree": 0, "disagree": 0, "too_close_to_tell": 1}}, "r²SCAN against r²SCAN+rVV10": {"on_each_member's_sign": {"agree": 2, "disagree": 0}, "on_each_pair's_order": {"agree": 1, "disagree": 0}, "mean_difference": -3.0, "mean_absolute_difference_as_percent_of_the_mean_size": 0.7, "mean_absolute_difference_in_changes_between_members_as_percent_of_their_mean_size": 28.6}, "PBEsol against r²SCAN+rVV10": {"on_each_member's_sign": {"agree": 2, "disagree": 0}, "on_each_pair's_order": {"agree": 0, "disagree": 0, "too_close_to_tell": 1}, "mean_difference": -31.0, "mean_absolute_difference_as_percent_of_the_mean_size": 7.1, "mean_absolute_difference_in_changes_between_members_as_percent_of_their_mean_size": 128.6}, "LDA against r²SCAN+rVV10": {"on_each_member's_sign": {"agree": 2, "disagree": 0}, "on_each_pair's_order": {"agree": 0, "disagree": 0, "too_close_to_tell": 1}, "mean_difference": -7.5, "mean_absolute_difference_as_percent_of_the_mean_size": 2.4, "mean_absolute_difference_in_changes_between_members_as_percent_of_their_mean_size": 150.0}, "HSE06 against r²SCAN+rVV10": {"on_each_member's_sign": {"agree": 2, "disagree": 0}, "on_each_pair's_order": {"agree": 0, "disagree": 0, "too_close_to_tell": 1}, "mean_difference": -3.5, "mean_absolute_difference_as_percent_of_the_mean_size": 0.8, "mean_absolute_difference_in_changes_between_members_as_percent_of_their_mean_size": 35.7}}}]}